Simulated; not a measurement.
{"reaction": "Ta(CH3)3Cl2 + GeH2 → Ta(GeH2Cl)(CH3)3Cl", "what": "Insertion in the gas: GeH2 inserts into the Ta–Cl bond.", "about": "One reaction of two uncharged molecules in the gas. The first is a precursor for atomic layer or chemical vapour deposition, a fragment of one or the product of its earlier exchanges, and the other a co-reactant, etchant, by-product or radical that it may meet. Such reactions run where doses overlap, and are only analogues of those on a surface. The reaction was listed by rule, so the same pair may react faster in another way, and its molecules may never have been made. Each is taken as a monomer, though some, such as BH3 and many of Al's, dimerise. Formulas show which atoms are joined, and no multiple bonds.", "method": {"program": "PySCF 2.15.1, in Gaussian basis sets with density fitting. Elements beyond Kr have scalar-relativistic core potentials, and lighter ones no relativity.", "search": "The learned potential OrbMol-v2 searched each molecule's shapes, conformers and spins. It sought the path from random guesses with the bonds half made, and by drawing the free molecules together, and followed each saddle down on both sides. Isomers of one complex are taken to interconvert freely.", "structures": "The lowest few forms of each molecule and the lowest path's saddles were relaxed in ωB97X-D3(BJ), in def2-TZVP with def2-SVP on C and H. So were that path's intermediates, and the reactants' complex and the deepest one where the potential binds them by over 34 kJ/mol, in one whole spin. That functional also gave the harmonic vibrations (by finite differences), the dipoles, the Mayer bond orders and the Hirshfeld charges, whose free atoms are spherical, spin-restricted Hartree–Fock ones.", "energies": "Single points on those structures in def2-TZVPD, with no counterpoise correction. ωB97M-V is the main method, and each molecule has the spin that is lowest in it. Open shells are unrestricted, and so is a singlet saddle, pair's complex or molecule with a partly filled d shell, where ωB97X-D3(BJ) finds that lower. Those states were tested for stability only in that functional, from which the others start. The d⁰ molecules of Cr, Ru and Os were tested too, unless a doubt says otherwise, but are taken as open shells only where all four functionals prefer that by 8 kJ/mol or more, since exact exchange favours it. Other singlet molecules are restricted and untested. r²SCAN has no exact exchange, and usually puts barriers too low. Spin–orbit coupling is left out, but for the levels of free O, OH and halogen atoms, which are from separate first-order PBE0 runs in our DFT code.", "CCSD(T)": "On restricted Hartree–Fock orbitals with a frozen core, in def2-TZVPP, plus MP2's change on going to def2-QZVPP. It isn't extrapolated to a complete basis. Transition metals' outer s and p shells, and the d shells of Ga to Br and In to I, are correlated in these valence bases with no counterpoise correction, which overbinds their saddles and complexes (by up to 26 kJ/mol, or 39%, in a few tests in MP2).", "thermal_terms": "Ideal gases at 1 bar, of rigid rotors with unscaled harmonic vibrations, each in one conformer. The entropy of modes under about 100 cm⁻¹ is damped by Grimme's formula. All the methods share these terms.", "rates": "Transition-state theory from the free reactants over each saddle, with Eckart's tunnelling. That is in series with their meeting, as hard spheres 5 Å across, and with the products' parting, by detailed balance with such a meeting (or for a single product, with its falling apart at kT/h). They're forward rates, in the limit of high pressure, with any complex in a steady state. An error of 10 kJ/mol changes one eightfold at 300 °C. The shared entropies' error can be tenfold too, and isn't in the spread."}, "known_errors": ["Against measurements on small molecules, ωB97M-V missed three of our five marks. Its reaction enthalpies are off by 7 kJ/mol on average (8%) in 27 cases with no transition metal, which passed, and by 20 (24%) in 14 with one, which missed. Its 16 rates of abstraction are off threefold on average, which passed. Its 12 other rates are off twentyfold, and their changes between like cases by 106%, which missed. The worst are its only two of transition metals: Ti(NMe2)4 with NH3 is ten million times too slow, for no known reason, and Fe(CO)4 with H2, which changes spin, 20,000 times too fast. Its 20 activation energies are off by 7 kJ/mol (42%), which missed. In that order CCSD(T), which lacks that Ti case, is off by 6%, 16%, elevenfold, eightfold and 21%. Four more cases have no calculated rate. Nearly all the rates are of silanes and germanes, and none is of Mo, W, Ru, Rh or Ir, nor of an exchange between centres, a silylation, an addition to an oxo or a transfer of O.", "In 47 random cases with a rate, most of them small, a separate search from other random starts gave one over ten times higher in 1 (2%), by 300,000 times, and over ten times lower in 2.", "DFT refines only the potential's lowest saddle for a stage, unless that fails. "], "molecules": {"Ta(CH3)3Cl2": {"spin": "singlet", "reacting_bonds": ["Ta–Cl 2.33 Å, order 1.11"], "charges_e": ["Ta +0.68"], "dipole_D": 0.05, "symmetry_number": 6}, "GeH2": {"spin": "singlet", "dipole_D": 0.05, "symmetry_number": 2}, "Ta(GeH2Cl)(CH3)3Cl": {"search": "This form is from a further search, which started from a minimum that was met in seeking a path to it. It's 10 kJ/mol under the first search's in ωB97M-V, from which the path was sought.", "spin": "singlet", "reacting_bonds": ["Ta–Ge 2.81 Å, order 0.46", "Ge–Cl 2.29 Å, order 0.75"], "charges_e": ["Ta +0.54", "Ge +0.23"], "dipole_D": 2.59, "symmetry_number": 1}}, "the_parted_bond_in_the_product": "Ta–Cl 2.68 Å, order 0.42", "reaction_enthalpy_at_298_K_kJ_mol": {"ωB97M-V": -100.8, "PW6B95-D3(BJ)": -116.8, "PBE0-D3(BJ)": -112.5, "r²SCAN-D4": -108.2, "CCSD(T)": -111.3, "range": "16.0 kJ/mol, 15% of their mean size", "signs": "agree"}, "of_which_zero_point_kJ_mol": 22.4, "reaction_entropy_at_298_K_J_mol_K": -186.3, "ωB97M-V_reaction_free_energy_at_1_bar_kJ_mol": {"100 °C": -31.9, "200 °C": -14.3, "300 °C": 3.1}, "paths": [{"whole_spin": "singlet", "tries": 64, "path": "The lowest found. A lower one may exist.", "stages": [{"no_barrier": "On the potential the free reactants can fall together into the product with no barrier. ωB97X-D3(BJ) single points at 26 places on that approach, from +2 to -145 kJ/mol over those molecules in their lowest spins, show none over 4 kJ/mol, though one between two of them wouldn't show, and that functional and basis tend to bind more than ωB97M-V does."}], "lowest_complexes_found": [{"what": "the reactants' complex", "enthalpy_over_the_free_reactants_at_298_K_kJ_mol": {"ωB97M-V": -104.7, "PW6B95-D3(BJ)": -119.7, "PBE0-D3(BJ)": -119.0, "r²SCAN-D4": -115.3, "range": "15.0 kJ/mol, 13% of their mean size", "signs": "agree"}, "entropy_at_298_K_J_mol_K": -187.1, "parting": ["Ta–Cl 2.32 Å, order 1.14"], "forming": ["Ta–Ge 2.76 Å, order 0.54", "Ge–Cl 3.94 Å, order 0.00"], "other_bonds_between_the_two": ["Ta–H 1.96 Å, order 0.40", "Ta–H 1.96 Å, order 0.40", "C–Ge 2.03 Å, order 0.92"], "charge_on_the_first_reactants_atoms_e": -0.06}]}], "rates": {"no_saddle": "The methods enter only by the reaction's free energy, so their agreement says nothing of the rate's error.", "°C": [100, 200, 300, 400], "log10_rate_constant_cm3_per_molecule_and_s": {"hard spheres": [-9.5, -9.5, -9.5, -9.4]}, "ωB97M-V_log10_chance_per_collision": [0.0, 0.0, 0.0, 0.0], "ωB97M-V_limited_at_300_°C_by": "the reactants' meeting, so this is only a ceiling, and the need to line up can make the real rate far lower"}, "doubts": ["A single product has to lose its energy in collisions, so at a reactor's low pressure the rate can be far lower, or the product may fall apart in another way."], "notes_on_the_results": {"doubts": ["In the product the parted bond is only 0.35 Å longer than it was, so some of it remains, as a bridge or as in a σ complex."]}, "run_times": ["search over shapes, conformers and spins, with the learned potential OrbMol-v2, 3 runs (3 to 18 atoms): 9 to 51 s each on 4 vCPUs (AMD EPYC, Intel Xeon).", "ωB97X-D3(BJ) relaxations and vibrations, and single points in four functionals, in PySCF, 3 runs (15 to 18 atoms): 556 to 2,315 s each on 8 vCPUs (AMD EPYC, Intel Xeon).", "ωB97X-D3(BJ) relaxations and vibrations, and single points in four functionals, in PySCF (3 atoms): 19 s on 4 vCPUs (AMD EPYC).", "search for a reaction's path, with the learned potential OrbMol-v2 (18 atoms): 448 s on 16 vCPUs (AMD EPYC).", "ωB97X-D3(BJ) single points along a path, in PySCF (18 atoms): 735 s on 8 vCPUs (AMD EPYC).", "ωB97X-D3(BJ) relaxation of a complex, its vibrations, and single points in four functionals, in PySCF (18 atoms): 1,716 s on 8 vCPUs (AMD EPYC).", "CCSD(T) in a triple-zeta basis, and MP2 in that and a quadruple-zeta one, in PySCF (15 atoms): 2,307 s on 16 vCPUs (AMD EPYC).", "CCSD(T) in a triple-zeta basis, and MP2 in that and a quadruple-zeta one, in PySCF (3 atoms): 7 s on 4 vCPUs (AMD EPYC).", "CCSD(T) in a triple-zeta basis, and MP2 in that and a quadruple-zeta one, in PySCF (18 atoms): 6,920 s on 32 vCPUs (AMD EPYC)."]}